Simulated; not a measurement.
{"material": "Fd-3m C(110) on C2/c SnNb₂O₆(100)", "family": "junctions of semiconductors and insulators", "design": {"substrate": "SnNb2O6", "film": "C", "fit": 1}, "method": "One abrupt interface between two stoichiometric slabs in vacuum, at 0 K, with the film strained to the substrate. Indices are on the axes of each space group's standard setting. Each crystal was relaxed beforehand in r²SCAN+rVV10 in VASP. The learned potential PET-MAD ranked its faces and endings, and with D3 chose the arrangement, and but for magnetic metals and some other magnets set the film's thinning and inner displacements and each slab's far face, which DFT holds as they are. r²SCAN+rVV10 in our DFT code (PAW, 480 eV, dipole correction) relaxed up to 6 Å on each side of the interface, and the same atoms of each slab alone, for up to three pairs of endings. The values are those of the pair with the highest work of separation less the cost of its two cuts, which is the potential's less what the bare slabs gain in DFT. A bare slab of diamond, Si, Ge or SiC is then run again, as a single point, from alternating spins on its atoms that lack a fourth neighbour. If that lowers it by over 0.02 J/m², the joined cell is run from the same start. A cell that spin lowers by over 0.005 J/m², and leaves with a force of over 0.3 eV/Å, is relaxed again with it, and each cell's lowest state counts. That is done for the first pair of endings, and for any other that trails it by less than the first's bare slabs gain plus 0.15 J/m², and their ranking then counts each joined cell's gain too. Band edges are those of the unstrained bulk crystals in HSE06, plus any spin–orbit shift, lined up by the atoms' potentials in each slab's middle, and followed to the interface along any field there. The spin–orbit shifts of SnNb₂O₆ are from r²SCAN in VASP.", "check_against_measurements": {"summary": "The valence offsets were compared with published measurements on 103 pairs, whatever face was measured, and the conduction offsets on 40, many of them derived from measured gaps. They were 0.91 and 0.93 eV off (root mean square). Half of the valence offsets were within 0.38 eV, but 19 missed by over 1 eV, and the worst by 3.9 eV. Sorted afterwards, those with a face that is said to be made neutral by a partly filled plane, or with a warning of a field, did no better than predicting no change, and those with a gap of over 6 eV were about 1.2 eV off. The work and the dipole are unchecked. About a fifth of the library was added after this comparison: most of its magnets, ordered alloys and semimetals, every crystal of over 24 atoms, and those with Pr, Nd or a noble gas.", "properties": {"valence offset": {"bar": "missed, with a mean error in a change of 0.92 eV, against a bar of 0.35 and 1.76 for predicting no change", "least_change_taken_as_resolved": "0.95 eV"}, "conduction offset": {"bar": "missed, with a mean error in a change of 0.70 eV, against a bar of 0.35 and 1.42 for predicting no change", "least_change_taken_as_resolved": "0.95 eV"}}}, "known_limit": "Our DFT code often warns that a k-mesh, which is shifted off Γ, lacks the crystal's symmetry. For 107 bulk crystals with that warning, the HSE06 gaps were within 0.1 eV of VASP's. Its effect on the slabs is untested.", "warnings": ["Nothing tests how far the two crystals would react in time, or whether this interface could be grown. Other faces, endings or oxygen contents can give very different values."], "caution": "Some of these results are doubtful; see the notes after them.", "substrate": {"formula": "SnNb2O6", "space_group": "C2/c", "lattice_lengths_A": [17.081, 4.876, 5.55], "face": "(100)", "cells_in_the_ending": 1, "outer_planes_before_relaxing": "Sn, O₂ at 1.2 Å, O₂ at 2.4 Å, Nb₂ at 2.9 Å (the cut goes through a plane of Sn₂, and leaves it partly filled, with Sn)", "on_the_relaxed_bare_face": "each element's outermost atom lies at a depth of 0.0 Å for Sn, 0.8 Å for O and 2.4 Å for Nb", "hse06_gap_eV": 2.48, "r2scan_rvv10_gap_without_spin_orbit_coupling_eV": 1.91, "spin_orbit_coupling_included": true, "bare_ionisation_energy_eV": 5.57, "bare_electron_affinity_eV": 3.09}, "film": {"formula": "C", "space_group": "Fd-3m", "lattice_lengths_A": [3.559, 3.559, 3.559], "face": "(110)", "cells_in_the_ending": 1, "outer_planes_before_relaxing": "C₂, C₂ at 1.3 Å, C₂ at 2.5 Å", "note": "The lattice lengths are the unstrained crystal's, and the bare levels the strained film's.", "hse06_gap_eV": 5.3, "r2scan_rvv10_gap_without_spin_orbit_coupling_eV": 4.34, "spin_orbit_coupling_included": false, "bare_ionisation_energy_eV": 6.82, "bare_electron_affinity_eV": 1.52}, "fit": "6 cells of C(110) on 2 of SnNb₂O₆(100), with [1-10] along [010], in 54.1 Å² and 252 atoms; the film is strained by +4.0% and −3.1% in the plane and −0.1% along its normal", "values": {"valence_offset_eV": -0.5, "conduction_offset_eV": 2.32, "work_of_separation_J_per_m2": 0.52, "shortest_distance_across_A": 2.25, "interface_dipole_eV": 0.75, "alignment": "straddling (type I), with the lower conduction edge in SnNb₂O₆ and the higher valence edge in SnNb₂O₆"}, "standard_errors": {}, "definitions": {"valence_offset_eV": "The film's valence edge less the substrate's.", "conduction_offset_eV": "The film's conduction edge less the substrate's.", "work_of_separation_J_per_m2": "The energy to part the interface into two relaxed slabs, with the film still strained.", "shortest_distance_across_A": "The shortest distance between an atom of the substrate and one of the film.", "interface_dipole_eV": "How far joining raises the film's levels against the substrate's, from where a common vacuum level puts them."}, "search": ["the learned potential PET-MAD, with D3's dispersion, relaxed 32 placings, and has a work of separation of 0.66 J/m² for this one", "SnNb₂O₆ ends, before relaxing and in one cell of its face, in Sn, O₂ at 1.2 Å, O₂ at 2.4 Å, Nb₂ at 2.9 Å (the cut goes through a plane of Sn₂, and leaves it partly filled, with Sn)", "C ends, before relaxing and in one cell of its face, in C₂, C₂ at 1.3 Å, C₂ at 2.5 Å", "the far face of C, away from the interface, is capped with hydrogen, which the count of atoms includes"], "other_endings": [], "bonding": "shortest distance across 2.25 Å (C–Sn, the film's atom first); contacts within 1.17 times their covalent radii and 0.7 Å of both atoms' shortest: C–Sn 9.2 per nm² at 2.25–2.41 Å", "structure": {"cell_A": [[4.876, 0.0, 0.0], [0.0, 11.101, 0.0], [0.0, 0.0, 53.76]], "symbols": "Sn O O O O Nb Nb O O O O Nb Nb O O O O Sn Sn O O O O Nb Nb O O O O Nb Nb O O O O Sn Sn O O O O Nb Nb O O O O Nb Nb O O O O Sn Sn O O O O Nb Nb O O O O Nb Nb O O O O Sn Sn O O O O Nb Nb O O O O Nb Nb O O O O Sn Sn O O O O Nb Nb O O O O Nb Nb O O O O Sn C C C C C C C C C C C C C C C C C C C C C C H H C C C C C C C C C C C C C C C C C C C C C C H H C C C C C C C C C C C C C C C C C C C C C C H H C C C C C C C C C C C C C C C C C C C C C C H H C C C C C C C C C C C C C C C C C C C C C C H H C C C C C C C C C C C C C C C C C C C C C C H H", "substrate_atoms": 108, "positions_from_the_learned_potential_A": [[1.0, 0.71, 6.98], [1.97, 4.57, 7.75], [2.61, 1.7, 7.87], [0.11, 2.81, 8.92], [4.8, 5.7, 8.83], [1.27, 4.15, 9.39], [3.53, 1.46, 9.42], [2.19, 0.39, 10.31], [2.71, 3.18, 10.29], [0.25, 4.39, 11.29], [4.6, 1.6, 11.35], [1.17, 0.62, 12.19], [3.71, 3.4, 12.19], [2.24, 2.05, 12.65], [2.64, 4.83, 12.65], [0.39, 0.19, 13.85], [4.49, 2.97, 13.85], [3.74, 1.09, 15.08], [1.14, 3.86, 15.08], [4.49, 4.76, 16.32], [0.39, 1.98, 16.32], [2.64, 2.9, 17.52], [2.24, 0.12, 17.52], [3.71, 4.33, 17.98], [1.17, 1.55, 17.98], [4.57, 0.59, 18.83], [0.31, 3.37, 18.83], [2.75, 4.51, 19.88], [2.13, 1.73, 19.88], [3.61, 0.77, 20.73], [1.27, 3.55, 20.73], [4.67, 2.2, 21.19], [0.2, 4.98, 21.19], [2.83, 0.34, 22.39], [2.05, 3.12, 22.39], [1.3, 1.24, 23.62], [3.58, 4.01, 23.62], [2.05, 4.91, 24.86], [2.83, 2.13, 24.86], [0.2, 3.05, 26.06], [4.67, 0.27, 26.06], [1.26, 4.55, 26.51], [3.66, 1.73, 26.48], [2.23, 0.71, 27.44], [2.7, 3.51, 27.42], [0.24, 4.77, 28.46], [4.55, 1.95, 28.42], [1.08, 0.85, 29.07], [3.69, 3.78, 29.26], [2.22, 2.3, 29.9], [2.52, 5.06, 29.85], [0.49, 0.68, 30.86], [4.58, 3.37, 30.84], [1.33, 2.62, 31.72], [1.0, 6.26, 6.98], [1.97, 10.12, 7.75], [2.61, 7.25, 7.87], [0.11, 8.36, 8.92], [4.8, 0.15, 8.83], [1.27, 9.7, 9.39], [3.53, 7.01, 9.42], [2.19, 5.94, 10.31], [2.71, 8.73, 10.29], [0.25, 9.94, 11.29], [4.6, 7.15, 11.35], [1.17, 6.17, 12.19], [3.71, 8.95, 12.19], [2.24, 7.6, 12.65], [2.64, 10.38, 12.65], [0.39, 5.74, 13.85], [4.49, 8.52, 13.85], [3.74, 6.64, 15.08], [1.14, 9.41, 15.08], [4.49, 10.31, 16.32], [0.39, 7.53, 16.32], [2.64, 8.45, 17.52], [2.24, 5.67, 17.52], [3.71, 9.88, 17.98], [1.17, 7.1, 17.98], [4.57, 6.14, 18.83], [0.31, 8.92, 18.83], [2.75, 10.06, 19.88], [2.13, 7.28, 19.88], [3.61, 6.32, 20.73], [1.27, 9.1, 20.73], [4.67, 7.75, 21.19], [0.2, 10.53, 21.19], [2.83, 5.89, 22.39], [2.05, 8.67, 22.39], [1.3, 6.79, 23.62], [3.58, 9.56, 23.62], [2.05, 10.46, 24.86], [2.83, 7.68, 24.86], [0.2, 8.6, 26.06], [4.67, 5.82, 26.06], [1.27, 9.99, 26.5], [3.56, 7.24, 26.54], [2.18, 6.25, 27.34], [2.74, 9.05, 27.38], [0.26, 10.29, 28.38], [4.59, 7.46, 28.43], [1.08, 6.44, 29.55], [3.7, 9.06, 29.32], [2.36, 7.84, 29.91], [2.5, 10.49, 29.98], [0.29, 6.31, 31.08], [4.79, 9.09, 30.75], [1.39, 10.11, 31.69], [4.69, 0.35, 45.86], [3.47, 1.22, 45.86], [3.47, 2.18, 44.64], [4.69, 3.09, 44.64], [4.69, 0.32, 43.39], [3.47, 1.25, 43.39], [3.47, 2.17, 42.14], [4.69, 3.1, 42.14], [4.69, 0.32, 40.88], [3.47, 1.25, 40.88], [3.47, 2.17, 39.62], [4.69, 3.1, 39.62], [4.69, 0.32, 38.37], [3.47, 1.25, 38.37], [3.47, 2.17, 37.11], [4.69, 3.1, 37.11], [4.69, 0.32, 35.86], [3.47, 1.23, 35.86], [3.47, 2.19, 34.58], [4.69, 3.05, 34.58], [4.68, 0.44, 33.47], [3.47, 1.1, 33.48], [4.69, 10.86, 46.78], [3.48, 1.81, 46.78], [4.69, 7.75, 45.86], [3.47, 8.63, 45.86], [3.47, 9.58, 44.64], [4.69, 10.49, 44.64], [4.69, 7.72, 43.39], [3.47, 8.65, 43.39], [3.47, 9.57, 42.14], [4.69, 10.5, 42.14], [4.69, 7.72, 40.88], [3.47, 8.65, 40.88], [3.47, 9.57, 39.62], [4.69, 10.5, 39.62], [4.69, 7.72, 38.37], [3.47, 8.65, 38.37], [3.47, 9.57, 37.11], [4.69, 10.5, 37.11], [4.69, 7.74, 35.86], [3.48, 8.66, 35.85], [3.47, 9.63, 34.57], [4.71, 10.48, 34.59], [4.7, 7.87, 33.54], [3.48, 8.55, 33.48], [4.69, 7.16, 46.78], [3.48, 9.21, 46.78], [4.69, 4.05, 45.86], [3.47, 4.93, 45.86], [3.47, 5.88, 44.64], [4.69, 6.79, 44.64], [4.69, 4.02, 43.39], [3.47, 4.95, 43.39], [3.47, 5.87, 42.14], [4.69, 6.8, 42.14], [4.69, 4.02, 40.88], [3.47, 4.95, 40.88], [3.47, 5.87, 39.62], [4.69, 6.8, 39.62], [4.69, 4.02, 38.37], [3.47, 4.95, 38.37], [3.47, 5.87, 37.11], [4.69, 6.8, 37.11], [4.69, 4.02, 35.86], [3.47, 4.94, 35.85], [3.46, 5.89, 34.53], [4.7, 6.77, 34.53], [4.69, 4.13, 33.5], [3.47, 4.8, 33.52], [4.69, 3.46, 46.78], [3.48, 5.51, 46.78], [2.25, 0.35, 45.86], [1.04, 1.22, 45.86], [1.04, 2.18, 44.64], [2.26, 3.09, 44.64], [2.25, 0.32, 43.39], [1.04, 1.25, 43.39], [1.04, 2.17, 42.14], [2.25, 3.1, 42.14], [2.25, 0.32, 40.88], [1.04, 1.25, 40.88], [1.04, 2.17, 39.62], [2.25, 3.1, 39.62], [2.25, 0.32, 38.37], [1.04, 1.25, 38.37], [1.04, 2.17, 37.11], [2.25, 3.1, 37.11], [2.25, 0.33, 35.87], [1.04, 1.24, 35.88], [1.03, 2.18, 34.63], [2.25, 3.06, 34.62], [2.22, 0.35, 33.4], [1.02, 1.26, 33.43], [2.26, 10.86, 46.78], [1.04, 1.81, 46.78], [2.25, 7.75, 45.86], [1.04, 8.63, 45.86], [1.04, 9.58, 44.64], [2.26, 10.49, 44.64], [2.25, 7.72, 43.39], [1.04, 8.65, 43.39], [1.04, 9.57, 42.14], [2.25, 10.5, 42.14], [2.25, 7.72, 40.88], [1.04, 8.65, 40.88], [1.04, 9.57, 39.62], [2.25, 10.5, 39.62], [2.25, 7.72, 38.37], [1.04, 8.65, 38.37], [1.04, 9.57, 37.11], [2.25, 10.5, 37.11], [2.25, 7.74, 35.87], [1.03, 8.65, 35.86], [1.04, 9.6, 34.63], [2.25, 10.5, 34.61], [2.28, 7.85, 33.58], [1.07, 8.61, 33.39], [2.26, 7.16, 46.78], [1.04, 9.21, 46.78], [2.25, 4.05, 45.86], [1.04, 4.93, 45.86], [1.04, 5.88, 44.64], [2.26, 6.79, 44.64], [2.25, 4.02, 43.39], [1.04, 4.95, 43.39], [1.04, 5.87, 42.14], [2.25, 6.8, 42.14], [2.25, 4.02, 40.88], [1.04, 4.95, 40.88], [1.04, 5.87, 39.62], [2.25, 6.8, 39.62], [2.25, 4.02, 38.37], [1.04, 4.95, 38.37], [1.04, 5.87, 37.11], [2.25, 6.8, 37.11], [2.25, 4.03, 35.85], [1.03, 4.94, 35.87], [1.04, 5.91, 34.57], [2.25, 6.77, 34.56], [2.23, 4.06, 33.37], [1.02, 4.82, 33.59], [2.26, 3.46, 46.78], [1.04, 5.51, 46.78]], "relaxed_positions_A": [[1.0, 0.71, 6.98], [1.97, 4.57, 7.75], [2.61, 1.7, 7.87], [0.11, 2.81, 8.92], [4.8, 5.7, 8.83], [1.27, 4.15, 9.39], [3.53, 1.46, 9.42], [2.19, 0.39, 10.31], [2.71, 3.18, 10.29], [0.25, 4.39, 11.29], [4.6, 1.6, 11.35], [1.17, 0.62, 12.19], [3.71, 3.4, 12.19], [2.24, 2.05, 12.65], [2.64, 4.83, 12.65], [0.39, 0.19, 13.85], [4.49, 2.97, 13.85], [3.74, 1.09, 15.08], [1.14, 3.86, 15.08], [4.49, 4.76, 16.32], [0.39, 1.98, 16.32], [2.64, 2.9, 17.52], [2.24, 0.12, 17.52], [3.71, 4.33, 17.98], [1.17, 1.55, 17.98], [4.57, 0.59, 18.83], [0.31, 3.37, 18.83], [2.75, 4.51, 19.88], [2.13, 1.73, 19.88], [3.61, 0.77, 20.73], [1.27, 3.55, 20.73], [4.67, 2.2, 21.19], [0.2, 4.98, 21.19], [2.83, 0.34, 22.39], [2.05, 3.12, 22.39], [1.3, 1.24, 23.62], [3.58, 4.01, 23.62], [2.05, 4.91, 24.86], [2.83, 2.13, 24.86], [0.2, 3.05, 26.06], [4.67, 0.27, 26.06], [1.28, 4.53, 26.54], [3.66, 1.75, 26.48], [2.23, 0.71, 27.44], [2.69, 3.47, 27.41], [0.22, 4.69, 28.42], [4.57, 1.92, 28.41], [1.06, 0.76, 29.07], [3.65, 3.68, 29.33], [2.27, 2.25, 29.94], [2.51, 5.0, 29.84], [0.41, 0.72, 30.82], [4.67, 3.38, 30.83], [1.32, 2.52, 31.78], [1.0, 6.26, 6.98], [1.97, 10.12, 7.75], [2.61, 7.25, 7.87], [0.11, 8.36, 8.92], [4.8, 0.15, 8.83], [1.27, 9.7, 9.39], [3.53, 7.01, 9.42], [2.19, 5.94, 10.31], [2.71, 8.73, 10.29], [0.25, 9.94, 11.29], [4.6, 7.15, 11.35], [1.17, 6.17, 12.19], [3.71, 8.95, 12.19], [2.24, 7.6, 12.65], [2.64, 10.38, 12.65], [0.39, 5.74, 13.85], [4.49, 8.52, 13.85], [3.74, 6.64, 15.08], [1.14, 9.41, 15.08], [4.49, 10.31, 16.32], [0.39, 7.53, 16.32], [2.64, 8.45, 17.52], [2.24, 5.67, 17.52], [3.71, 9.88, 17.98], [1.17, 7.1, 17.98], [4.57, 6.14, 18.83], [0.31, 8.92, 18.83], [2.75, 10.06, 19.88], [2.13, 7.28, 19.88], [3.61, 6.32, 20.73], [1.27, 9.1, 20.73], [4.67, 7.75, 21.19], [0.2, 10.53, 21.19], [2.83, 5.89, 22.39], [2.05, 8.67, 22.39], [1.3, 6.79, 23.62], [3.58, 9.56, 23.62], [2.05, 10.46, 24.86], [2.83, 7.68, 24.86], [0.2, 8.6, 26.06], [4.67, 5.82, 26.06], [1.25, 9.99, 26.5], [3.58, 7.22, 26.55], [2.15, 6.24, 27.34], [2.7, 9.05, 27.41], [0.22, 10.26, 28.37], [4.54, 7.44, 28.42], [1.01, 6.33, 29.49], [3.54, 9.01, 29.36], [2.28, 7.75, 29.91], [2.38, 10.42, 30.02], [0.2, 6.16, 30.99], [4.71, 9.02, 30.76], [1.11, 10.11, 31.86], [4.8, 0.2, 45.94], [3.58, 1.07, 45.94], [3.58, 2.03, 44.72], [4.8, 2.94, 44.72], [4.79, 0.17, 43.47], [3.58, 1.1, 43.47], [3.58, 2.02, 42.22], [4.8, 2.95, 42.22], [4.8, 0.17, 40.96], [3.58, 1.1, 40.96], [3.58, 2.02, 39.71], [4.8, 2.95, 39.71], [4.8, 0.17, 38.45], [3.58, 1.1, 38.45], [3.58, 2.02, 37.19], [4.8, 2.95, 37.19], [4.8, 0.18, 35.95], [3.58, 1.09, 35.94], [3.58, 2.01, 34.65], [4.79, 2.89, 34.68], [4.82, 0.21, 33.46], [3.59, 0.96, 33.51], [4.8, 10.71, 46.86], [3.58, 1.66, 46.86], [4.8, 7.6, 45.94], [3.58, 8.47, 45.94], [3.58, 9.43, 44.72], [4.8, 10.34, 44.72], [4.79, 7.57, 43.47], [3.58, 8.5, 43.47], [3.58, 9.42, 42.22], [4.8, 10.35, 42.22], [4.8, 7.57, 40.96], [3.58, 8.5, 40.96], [3.58, 9.42, 39.71], [4.8, 10.35, 39.71], [4.8, 7.57, 38.45], [3.58, 8.5, 38.45], [3.58, 9.42, 37.19], [4.8, 10.35, 37.19], [4.79, 7.58, 35.94], [3.58, 8.51, 35.94], [3.58, 9.5, 34.66], [4.81, 10.37, 34.69], [4.8, 7.71, 33.61], [3.58, 8.41, 33.59], [4.8, 7.01, 46.86], [3.58, 9.06, 46.86], [4.8, 3.9, 45.94], [3.58, 4.77, 45.94], [3.58, 5.73, 44.72], [4.8, 6.64, 44.72], [4.79, 3.87, 43.47], [3.58, 4.8, 43.47], [3.58, 5.72, 42.22], [4.8, 6.65, 42.22], [4.8, 3.87, 40.96], [3.58, 4.8, 40.96], [3.58, 5.72, 39.71], [4.8, 6.65, 39.71], [4.8, 3.87, 38.45], [3.58, 4.8, 38.45], [3.58, 5.72, 37.19], [4.8, 6.65, 37.19], [4.79, 3.87, 35.94], [3.58, 4.79, 35.94], [3.57, 5.74, 34.63], [4.79, 6.62, 34.63], [4.79, 3.95, 33.55], [3.57, 4.66, 33.57], [4.8, 3.31, 46.86], [3.58, 5.36, 46.86], [2.36, 0.2, 45.94], [1.14, 1.07, 45.94], [1.14, 2.03, 44.72], [2.36, 2.94, 44.72], [2.36, 0.17, 43.47], [1.14, 1.1, 43.47], [1.14, 2.02, 42.22], [2.36, 2.95, 42.22], [2.36, 0.17, 40.96], [1.14, 1.1, 40.96], [1.14, 2.02, 39.71], [2.36, 2.95, 39.71], [2.36, 0.17, 38.45], [1.14, 1.1, 38.45], [1.14, 2.02, 37.19], [2.36, 2.95, 37.19], [2.36, 0.18, 35.95], [1.14, 1.1, 35.96], [1.14, 2.02, 34.71], [2.36, 2.91, 34.69], [2.34, 0.23, 33.45], [1.14, 1.1, 33.52], [2.36, 10.71, 46.86], [1.14, 1.66, 46.86], [2.36, 7.6, 45.94], [1.14, 8.47, 45.94], [1.14, 9.43, 44.72], [2.36, 10.34, 44.72], [2.36, 7.57, 43.47], [1.14, 8.5, 43.47], [1.14, 9.42, 42.22], [2.36, 10.35, 42.22], [2.36, 7.57, 40.96], [1.14, 8.5, 40.96], [1.14, 9.42, 39.71], [2.36, 10.35, 39.71], [2.36, 7.57, 38.45], [1.14, 8.5, 38.45], [1.14, 9.42, 37.19], [2.36, 10.35, 37.19], [2.36, 7.58, 35.94], [1.14, 8.5, 35.94], [1.14, 9.46, 34.71], [2.35, 10.36, 34.68], [2.37, 7.7, 33.61], [1.15, 8.46, 33.51], [2.36, 7.01, 46.86], [1.14, 9.06, 46.86], [2.36, 3.9, 45.94], [1.14, 4.77, 45.94], [1.14, 5.73, 44.72], [2.36, 6.64, 44.72], [2.36, 3.87, 43.47], [1.14, 4.8, 43.47], [1.14, 5.72, 42.22], [2.36, 6.65, 42.22], [2.36, 3.87, 40.96], [1.14, 4.8, 40.96], [1.14, 5.72, 39.71], [2.36, 6.65, 39.71], [2.36, 3.87, 38.45], [1.14, 4.8, 38.45], [1.14, 5.72, 37.19], [2.36, 6.65, 37.19], [2.36, 3.87, 35.94], [1.14, 4.79, 35.94], [1.14, 5.75, 34.64], [2.36, 6.62, 34.64], [2.34, 3.91, 33.47], [1.12, 4.68, 33.63], [2.36, 3.31, 46.86], [1.14, 5.36, 46.86]], "largest_force_eV_per_A": 0.071}, "spins_of_the_dangling_bonds": ["from a start with alternating spins, and in our DFT code's spheres, the 12 atoms with dangling bonds on C's joining face keep 0.19 µB, of both signs, when it's bare, and 0.00 to 0.22 µB, of both signs, in the joined cell", "spin on the dangling bonds of its joining face lowers C's bare slab by 0.11 J/m², once it's relaxed again", "starting the dangling bonds with spin lowers the joined cell by 0.14 J/m², once it's relaxed again"], "notes_on_the_results": {"warnings": ["SnNb₂O₆'s bare levels, and so the dipole, are those of its partly filled plane, and may be far from a real surface's. So may the line-up, where the crystals hardly bond.", "Alone, the slab of C has states deep in its gap, as a face that isn't fully reconstructed does. Its bare levels, the dipole and the work may therefore be far from a real surface's, and so may the line-up where the crystals hardly bond.", "The joined cell has next to no gap in r²SCAN, so the offsets depend on how the states there are filled.", "The joined cell has rearranged, moving an atom of Sn in SnNb₂O₆ by 1.7 Å, and another search could end elsewhere.", "The dangling bonds' spins were started only in the collinear ways that the method names, on structures that were found without them. r²SCAN often favours magnetism too much, and the real face may have none."]}, "run_times": ["structure search with the learned potential PET-MAD and D3 (252 atoms): 987 s on 16 vCPUs (AMD EPYC).", "r²SCAN+rVV10 potentials and edges of a bulk crystal in our DFT code, 2 runs (2 to 18 atoms): 7 to 25 s each on 16 vCPUs (AMD EPYC, Intel Xeon).", "HSE06 band edges of a bulk crystal in our DFT code (18 atoms): 12 s on 60 vCPUs (AMD EPYC).", "HSE06 band edges of a bulk crystal in our DFT code (2 atoms): 4 s on 16 vCPUs (AMD EPYC).", "r²SCAN+rVV10 relaxation of a slab in our DFT code, 4 runs (108 to 252 atoms): 96 to 2,700 s each on 16 vCPUs (AMD EPYC, Intel Xeon).", "r²SCAN+rVV10 single point of a slab in our DFT code, 3 runs (108 to 252 atoms): 33 to 197 s each on 16 vCPUs (AMD EPYC).", "r²SCAN+rVV10 single point of a slab, from further starts of its spins, in our DFT code, 4 runs (144 to 252 atoms): 47 to 478 s each on 16 vCPUs (AMD EPYC, Intel Xeon).", "r²SCAN+rVV10 relaxation of a slab, from further starts of its spins, in our DFT code, 3 runs (144 to 252 atoms): 587 to 3,271 s each on 16 vCPUs (AMD EPYC, Intel Xeon).", "HSE06 band edges of SnNb₂O₆, at listed points and over the zone, in our DFT code (18 atoms): 18 s on 16 vCPUs (AMD EPYC).", "HSE06 band edges of C, at listed points and over the zone, in our DFT code (2 atoms): 6 s on 16 vCPUs (AMD EPYC)."]}